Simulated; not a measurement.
{"formula": "Y11Mn12C18", "space_group": "I-43m", "property": "Bader charges", "method": {"name": "r²SCAN, with Bader's analysis of the density", "program": "our DFT code", "known_error": "In our tests on over 100 crystals, our DFT code's and VASP's mean charges of an element differed by 0.01 e in the median, and by about 0.3 e at most, in perchlorates, where our DFT code's match a calculation with all the electrons."}, "notes": ["Sites are numbered by element in the order of the structure's list, and are given only where an element's atoms differ by 0.05 e or more.", "A Bader charge is not an oxidation state: in a salt it's usually smaller, and in an alloy it also counts how the atoms share the space.", "Our own script averages the atoms' charges, and gives any maximum of the density on a bond between two like atoms of a non-metal or metalloid to those atoms.", "Electrons between the atoms, as in an electride, count as an atom's unless the density has a maximum there.", "The remaining notes are on the crystal's structure and ground state.", "r²SCAN can give a metal moments that are too large, or that the real one lacks, and can choose the wrong order."], "caution": "The crystal's structure or ground state is in some doubt; see the notes after the results.", "structure": {"cell": {"a": 10.227}, "sites": [["Y", "2a", 0, 0, 0], ["Y", "8c", 0.2054, 0.2054, 0.2054], ["Y", "12d", 0.25, 0.5, 0], ["Mn", "24g", 0.0798, 0.0798, 0.7317], ["C", "12e", 0.4318, 0, 0], ["C", "24g", 0.2432, 0.2432, 0.4604]], "relaxed_in": "r²SCAN", "starting_structure": "a guess, made by putting other elements into another crystal's structure, and relaxing or resizing it with learned potentials"}, "values": {"mean_charges_e": {"Y": 1.82, "Mn": 0.53, "C": -1.46}, "charges_of_unlike_sites_e": {"Y1": 1.5, "Y2": 1.84, "Y3": 1.85, "C1": -1.11, "C2": -1.64}, "mean_basin_volumes_Å3": {"Y": 13.7, "Mn": 11.7, "C": 13.6}}, "ground_state": {"method": "r²SCAN", "program": "our DFT code", "energy_above_hull_meV_per_atom": 0, "magnetic_order": "ferrimagnetic", "kind_of_order_is_decided_in_this_method": false}, "notes_on_the_results": {"notes": ["The remaining notes are on the crystal's structure and ground state.", "The magnetic order is undecided, since the runs disagree on how the lowest states rank.", "In its magnetic order, a distortion shifts atoms by up to 0.07 Å, which is averaged out in the structure that is given."]}, "run_times": {"this_property": ["Our DFT code, r²SCAN single point with Bader charges (41 atoms, 192 k-points, spin-polarised): 4.7 min on 16 vCPUs (AMD EPYC)."]}}